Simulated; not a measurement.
{"material": "Fm-3m Co₂MnGa(110) on Pnma YScO₃(001)", "family": "metals on semiconductors and insulators", "design": {"substrate": "YScO3", "film": "Co2MnGa", "fit": 1}, "method": "One abrupt interface between two stoichiometric slabs in vacuum, at 0 K, with the film strained to the substrate. Indices are on the axes of each space group's standard setting. Each crystal was relaxed beforehand in r²SCAN+rVV10 in VASP. The learned potential PET-MAD ranked its faces and endings, and with D3 chose the arrangement, and but for magnetic metals and some other magnets set the film's thinning and inner displacements and each slab's far face, which DFT holds as they are. r²SCAN+rVV10 in our DFT code (PAW, 480 eV, dipole correction) relaxed up to 6 Å on each side of the interface, and the same atoms of each slab alone, for up to three pairs of endings. The values are those of the pair with the highest work of separation less the cost of its two cuts, which is the potential's less what the bare slabs gain in DFT. Band edges are those of the unstrained bulk crystals in HSE06, plus any spin–orbit shift from r²SCAN in VASP, lined up by the atoms' potentials in each slab's middle, and followed to the interface along any field there.", "check_against_measurements": {"summary": "The barriers were compared with published measurements on 249 pairs, whatever face was measured and with a pair's two barriers related by its measured gap, and were 0.45 eV off for electrons and 0.53 for holes (root mean square), with the largest misses on wide gaps. Their differences between two substrates under one metal beat predicting none, though for electrons only narrowly without the gaps of over 5 eV, but those between two metals on one substrate didn't: they were 0.44 eV off against 0.38, though 70% of those measured at 0.2 eV or more had the right sign. The works were compared with those of 62 pairs, mostly from liquid drops on ceramics or glass and then raised by 28% (the median by which the solid metals' calculated surface energies exceed their liquids' measured surface tensions), and were 0.76 J/m² too high on average, most of all on nitrides, SiC and diamond, and their differences were worse than predicting none (1.04 against 0.54 J/m²). The dipole is unchecked. Where two metals' barriers were calculated to differ by 0.65 eV or more, the measured difference was typically a third of that, so a ranking of metals is the calculation's, and may not hold in real contacts. The 25 electron barriers that were calculated at 0.6 eV or less, with 1.5 eV or more for holes, were 0.5 eV too low on average. About a fifth of the library was added after this comparison: most of its magnets, ordered alloys and semimetals, every crystal of over 24 atoms, and those with Pr, Nd or a noble gas. Eleven electron barriers with those metals, seven of them Cr's, were then 0.77 eV off, or 0.43 without Cr on BN, which was 2.2 eV too low. Three more were stopped unfinished.", "properties": {"electron barrier": {"bar": "missed, with an error in a change of substrate of 0.63 eV, against a bar of 0.40 and 1.31 for predicting no change", "least_change_taken_as_resolved": "0.65 eV"}, "hole barrier": {"bar": "missed, with an error in a change of substrate of 0.80 eV, against a bar of 0.40 and 1.71 for predicting no change", "least_change_taken_as_resolved": "0.8 eV"}}, "failed": {"a barrier's change between two metals on one substrate": "an error of 0.44 eV, against a bar of 0.40 and 0.38 for predicting no change", "work of separation": "an error in a change of 1.04 J/m², against a bar of 0.45 and 0.54 for predicting no change"}}, "known_limit": "Against measurements of liquid metals on crystals with a gap, this method's works of separation did worse than predicting no change. They are those of ideal, clean faces, and can be many times the measured ones, above all on diamond, SiC and nitrides.", "warnings": ["r²SCAN often makes a magnetic metal's moments too large, as it may Co₂MnGa's.", "Nothing tests how far the two crystals would react in time, or whether this interface could be grown. Other faces, endings or oxygen contents can give very different values."], "substrate": {"formula": "YScO3", "space_group": "Pnma", "lattice_lengths_A": [5.715, 7.888, 5.417], "face": "(001)", "cells_in_the_ending": 1, "outer_planes_before_relaxing": "O₂, O at 0.3 Å, Y₂Sc₂ at 1.0 Å, O at 1.7 Å", "on_the_relaxed_bare_face": "each element's outermost atom lies at a depth of 0.0 Å for O, 0.7 Å for Y and 0.8 Å for Sc", "hse06_gap_eV": 6.3, "r2scan_rvv10_gap_without_spin_orbit_coupling_eV": 5.03, "spin_orbit_coupling_included": true, "bare_ionisation_energy_eV": 6.72, "bare_electron_affinity_eV": 0.42}, "film": {"formula": "Co2MnGa", "space_group": "Fm-3m", "lattice_lengths_A": [5.66, 5.66, 5.66], "face": "(110)", "cells_in_the_ending": 1, "outer_planes_before_relaxing": "Co₂MnGa, Co₂MnGa at 2.0 Å", "on_the_relaxed_bare_face": "each element's outermost atom lies at a depth of 0.0 Å for Co, 0.1 Å for Ga and 0.1 Å for Mn", "note": "The lattice lengths are the unstrained crystal's, and the bare levels the strained film's.", "bare_work_function_eV": 4.8}, "fit": "2 cells of Co₂MnGa(110) on 1 of YScO₃(001), with [001] along [100], in 45.1 Å² and 118 atoms; the film is strained by +1.0% and −1.5% in the plane and +0.3% along its normal", "values": {"electron_barrier_eV": 2.87, "hole_barrier_eV": 3.44, "work_of_separation_J_per_m2": 1.85, "shortest_distance_across_A": 1.93, "interface_dipole_eV": 1.51}, "standard_errors": {}, "definitions": {"electron_barrier_eV": "The substrate's conduction edge less the Fermi level.", "hole_barrier_eV": "The Fermi level less the substrate's valence edge.", "work_of_separation_J_per_m2": "The energy to part the interface into two relaxed slabs, with the film still strained.", "shortest_distance_across_A": "The shortest distance between an atom of the substrate and one of the film.", "interface_dipole_eV": "How far joining raises the film's levels against the substrate's, from where a common vacuum level puts them."}, "search": ["the learned potential PET-MAD, with D3's dispersion, relaxed 32 placings, and has a work of separation of 2.25 J/m² for this one", "YScO₃ ends, before relaxing and in one cell of its face, in O₂, O at 0.3 Å, Y₂Sc₂ at 1.0 Å, O at 1.7 Å", "Co₂MnGa ends, before relaxing and in one cell of its face, in Co₂MnGa, Co₂MnGa at 2.0 Å", "the potential has no spin, and was given Ni in place of Co and Cr in place of Mn", "in the search, magnetic Co₂MnGa kept its bulk's structure throughout"], "other_endings": [], "bonding": "shortest distance across 1.93 Å (Mn–O, the film's atom first); contacts within 1.17 times their covalent radii and 0.7 Å of both atoms' shortest: Mn–O 4.4 per nm² at 1.93 Å, Co–O 2.2 per nm² at 1.98 Å, Co–Y 4.4 per nm² at 2.87–2.90 Å, Ga–Sc 4.4 per nm² at 3.11 Å", "magnetism": ["bulk Co₂MnGa is ferromagnetic, with 0.8 µB on Co and 3.0 µB on Mn and 4.4 µB for each formula unit, which came lowest from 10 collinear starts in VASP's r²SCAN before it was relaxed, by 36 meV for each magnetic atom; longer and non-collinear orders weren't tried, and the real crystal's may differ", "in our DFT code's spheres, which differ from VASP's, its magnetic atoms nearest the interface have 1.2 to 1.6 µB on Co and 2.9 µB on Mn, against 1.6 µB on Co and 3.4 µB on Mn at the bare face; inside the slab they have 0.8 to 0.9 µB on Co and 2.9 µB on Mn", "with spins started as in the bulk, the joined cell has 61.1 µB, and its parts 61.9"], "moments_of_the_structures_atoms_bohr_magnetons": [0.0, 0.0, 0.0, 0.0, -0.0, -0.0, -0.0, 0.0, 0.0, 0.0, 0.0, 0.0, -0.0, -0.0, -0.0, -0.0, -0.0, 0.0, 0.0, 0.0, 0.0, 0.0, 0.0, -0.0, 0.0, 0.0, -0.0, 0.0, 0.0, 0.0, 0.0, 0.0, -0.0, 0.0, 0.0, 0.0, 0.0, 0.0, 0.0, 0.0, 0.0, 0.0, 0.0, -0.0, 0.0, 0.0, -0.0, 0.0, 0.0, 0.0, -0.0, -0.0, -0.0, 0.0, 0.0, 0.0, 0.0, 0.0, -0.0, -0.0, -0.0, -0.0, 0.0, -0.01, -0.0, -0.0, 0.01, 0.03, 0.03, 0.03, 1.5, 1.5, 3.45, -0.09, 1.06, 1.06, 2.97, -0.08, 0.86, 0.85, 2.92, -0.07, 0.96, 0.81, 2.88, -0.07, 0.93, 1.09, 3.01, -0.07, 1.55, 1.48, 2.93, -0.06, 1.5, 1.5, 3.45, -0.09, 1.06, 1.06, 2.97, -0.08, 0.86, 0.85, 2.91, -0.07, 0.89, 0.84, 2.88, -0.07, 0.93, 1.09, 2.89, -0.06, 1.53, 1.2, 2.93, -0.06], "structure": {"cell_A": [[5.715, 0.0, 0.0], [0.0, 7.888, 0.0], [0.0, 0.0, 43.2]], "symbols": "O O O Y Sc Sc Y O O O O O O Y Sc Sc Y O O O O O O Y Sc Sc Y O O O O O O Y Sc Sc Y O O O O O O Y Sc Sc Y O O O O O O Y Sc Sc Y O O O O O O Y Sc Sc Y O O O Co Co Mn Ga Co Co Mn Ga Co Co Mn Ga Co Co Mn Ga Co Co Mn Ga Co Co Mn Ga Co Co Mn Ga Co Co Mn Ga Co Co Mn Ga Co Co Mn Ga Co Co Mn Ga Co Co Mn Ga", "substrate_atoms": 70, "positions_from_the_learned_potential_A": [[2.09, 3.76, 6.73], [2.09, 0.18, 6.73], [0.33, 5.92, 7.0], [3.08, 1.97, 7.47], [0.22, 7.85, 7.52], [0.22, 3.98, 7.51], [2.61, 5.92, 7.5], [5.35, 1.97, 7.76], [4.06, 4.49, 8.58], [4.07, 7.34, 8.59], [1.08, 4.36, 9.27], [1.09, 7.46, 9.27], [2.53, 1.97, 9.54], [5.36, 5.91, 10.05], [2.9, 7.87, 10.22], [2.9, 3.96, 10.22], [0.38, 1.97, 10.33], [3.2, 5.92, 10.92], [4.61, 3.38, 11.26], [4.61, 0.57, 11.26], [1.76, 3.41, 11.89], [1.76, 0.53, 11.89], [0.33, 5.92, 12.21], [3.22, 1.97, 12.81], [0.0, 0.0, 12.92], [0.0, 3.94, 12.92], [2.49, 5.92, 13.02], [5.39, 1.97, 13.62], [3.96, 4.48, 13.94], [3.96, 7.36, 13.94], [1.1, 4.48, 14.6], [1.1, 7.36, 14.6], [2.53, 1.97, 14.92], [5.35, 5.92, 15.52], [2.86, 0.0, 15.62], [2.86, 3.94, 15.62], [0.36, 1.97, 15.73], [3.18, 5.92, 16.33], [4.61, 3.41, 16.65], [4.61, 0.53, 16.65], [1.76, 3.41, 17.31], [1.76, 0.53, 17.31], [0.33, 5.92, 17.63], [3.22, 1.97, 18.23], [0.0, 0.0, 18.33], [0.0, 3.94, 18.33], [2.49, 5.92, 18.44], [5.39, 1.97, 19.04], [3.96, 4.48, 19.36], [3.96, 7.36, 19.36], [1.12, 4.48, 20.01], [1.11, 7.35, 20.01], [2.53, 1.97, 20.36], [5.36, 5.92, 20.93], [2.85, 0.01, 21.03], [2.85, 3.93, 21.03], [0.36, 1.97, 21.14], [3.19, 5.92, 21.71], [4.66, 3.5, 21.98], [4.66, 0.44, 21.98], [1.71, 3.44, 22.73], [1.71, 0.5, 22.73], [0.32, 5.92, 23.16], [3.09, 1.97, 23.81], [5.61, 0.02, 23.71], [5.61, 3.92, 23.71], [2.54, 5.91, 23.77], [5.32, 1.97, 24.28], [3.74, 4.16, 24.56], [3.74, 7.66, 24.56], [2.36, 7.88, 36.47], [5.22, 7.88, 36.47], [0.93, 1.96, 36.47], [3.79, 1.96, 36.47], [5.22, 1.96, 34.47], [2.36, 1.96, 34.47], [3.79, 7.88, 34.47], [0.93, 7.88, 34.47], [2.36, 7.88, 32.46], [5.22, 7.88, 32.46], [0.93, 1.96, 32.46], [3.79, 1.96, 32.46], [5.22, 1.96, 30.45], [2.36, 1.96, 30.45], [3.79, 7.88, 30.45], [0.93, 7.88, 30.45], [2.36, 7.88, 28.45], [5.22, 7.88, 28.45], [0.93, 1.96, 28.45], [3.79, 1.96, 28.45], [5.22, 1.96, 26.44], [2.36, 1.96, 26.44], [3.79, 7.88, 26.44], [0.93, 7.88, 26.44], [2.36, 3.93, 36.47], [5.22, 3.93, 36.47], [0.93, 5.91, 36.47], [3.79, 5.91, 36.47], [5.22, 5.91, 34.47], [2.36, 5.91, 34.47], [3.79, 3.93, 34.47], [0.93, 3.93, 34.47], [2.36, 3.93, 32.46], [5.22, 3.93, 32.46], [0.93, 5.91, 32.46], [3.79, 5.91, 32.46], [5.22, 5.91, 30.45], [2.36, 5.91, 30.45], [3.79, 3.93, 30.45], [0.93, 3.93, 30.45], [2.36, 3.93, 28.45], [5.22, 3.93, 28.45], [0.93, 5.91, 28.45], [3.79, 5.91, 28.45], [5.22, 5.91, 26.44], [2.36, 5.91, 26.44], [3.79, 3.93, 26.44], [0.93, 3.93, 26.44]], "relaxed_positions_A": [[2.09, 3.76, 6.73], [2.09, 0.18, 6.73], [0.33, 5.92, 7.0], [3.08, 1.97, 7.47], [0.22, 7.85, 7.52], [0.22, 3.98, 7.51], [2.61, 5.92, 7.5], [5.35, 1.97, 7.76], [4.06, 4.49, 8.58], [4.07, 7.34, 8.59], [1.08, 4.36, 9.27], [1.09, 7.46, 9.27], [2.53, 1.97, 9.54], [5.36, 5.91, 10.05], [2.9, 7.87, 10.22], [2.9, 3.96, 10.22], [0.38, 1.97, 10.33], [3.2, 5.92, 10.92], [4.61, 3.38, 11.26], [4.61, 0.57, 11.26], [1.76, 3.41, 11.89], [1.76, 0.53, 11.89], [0.33, 5.92, 12.21], [3.22, 1.97, 12.81], [0.0, 0.0, 12.92], [0.0, 3.94, 12.92], [2.49, 5.92, 13.02], [5.39, 1.97, 13.62], [3.96, 4.48, 13.94], [3.96, 7.36, 13.94], [1.1, 4.48, 14.6], [1.1, 7.36, 14.6], [2.53, 1.97, 14.92], [5.35, 5.92, 15.52], [2.86, 0.0, 15.62], [2.86, 3.94, 15.62], [0.36, 1.97, 15.73], [3.18, 5.92, 16.33], [4.61, 3.41, 16.65], [4.61, 0.53, 16.65], [1.76, 3.41, 17.31], [1.76, 0.53, 17.31], [0.33, 5.92, 17.63], [3.22, 1.97, 18.23], [0.0, 0.0, 18.33], [0.0, 3.94, 18.33], [2.49, 5.92, 18.44], [5.39, 1.97, 19.04], [3.96, 4.48, 19.36], [3.96, 7.36, 19.36], [1.12, 4.48, 20.0], [1.12, 7.35, 20.0], [2.54, 1.97, 20.35], [5.35, 5.92, 20.93], [2.86, 0.01, 21.04], [2.86, 3.93, 21.04], [0.37, 1.97, 21.14], [3.18, 5.92, 21.72], [4.69, 3.52, 21.96], [4.69, 0.43, 21.96], [1.71, 3.43, 22.74], [1.71, 0.52, 22.74], [0.33, 5.92, 23.15], [3.08, 1.97, 23.85], [5.62, 0.01, 23.69], [5.62, 3.93, 23.69], [2.55, 5.91, 23.79], [5.29, 1.97, 24.27], [3.76, 4.22, 24.53], [3.76, 7.61, 24.52], [2.27, 7.88, 36.55], [5.12, 7.88, 36.55], [0.84, 1.97, 36.55], [3.69, 1.97, 36.55], [5.12, 1.97, 34.55], [2.27, 1.97, 34.55], [3.69, 7.88, 34.55], [0.84, 7.88, 34.55], [2.27, 7.88, 32.54], [5.12, 7.88, 32.54], [0.84, 1.97, 32.54], [3.69, 1.97, 32.54], [5.1, 1.97, 30.54], [2.28, 1.97, 30.52], [3.7, 7.89, 30.55], [0.84, 7.89, 30.54], [2.3, 7.9, 28.55], [5.1, 7.88, 28.53], [0.81, 1.97, 28.57], [3.73, 1.97, 28.46], [5.32, 1.97, 26.25], [2.15, 1.97, 26.57], [3.65, 7.87, 26.43], [0.86, 7.85, 26.64], [2.27, 3.94, 36.55], [5.12, 3.94, 36.55], [0.84, 5.91, 36.55], [3.69, 5.91, 36.55], [5.12, 5.91, 34.55], [2.27, 5.91, 34.55], [3.69, 3.94, 34.55], [0.84, 3.94, 34.55], [2.27, 3.94, 32.54], [5.12, 3.94, 32.54], [0.84, 5.91, 32.54], [3.69, 5.91, 32.54], [5.12, 5.91, 30.55], [2.27, 5.91, 30.55], [3.7, 3.94, 30.55], [0.84, 3.93, 30.54], [2.3, 3.93, 28.55], [5.1, 3.94, 28.53], [0.82, 5.91, 28.59], [3.7, 5.91, 28.55], [5.17, 5.91, 26.51], [2.18, 5.91, 26.67], [3.65, 3.95, 26.43], [0.87, 3.97, 26.64]], "largest_force_eV_per_A": 0.062}, "run_times": ["structure search with the learned potential PET-MAD and D3 (118 atoms): 155 s on 16 vCPUs (Intel Xeon).", "r²SCAN+rVV10 potentials and edges of a bulk crystal in our DFT code (20 atoms): 13 s on 16 vCPUs (AMD EPYC).", "HSE06 band edges of a bulk crystal in our DFT code (20 atoms): 14 s on 60 vCPUs (AMD EPYC).", "r²SCAN+rVV10 relaxation of a slab in our DFT code, 3 runs (48 to 118 atoms): 74 to 1,840 s each on 16 vCPUs (Intel Xeon).", "r²SCAN+rVV10 single point of a slab in our DFT code (118 atoms): 290 s on 60 vCPUs (Intel Xeon).", "r²SCAN+rVV10 single point of a slab in our DFT code, 2 runs (48 to 70 atoms): 48 to 139 s each on 16 vCPUs (AMD EPYC, Intel Xeon)."]}